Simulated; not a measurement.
{"property": "energy of slip along a plane", "host": "GaP", "host_structure": "zinc-blende", "slip": "slip by 1/6[1 1 -2] on (1 1 1), in the glide set", "condition": "2×10²⁰ free electrons per cm³", "series": ["The slip by 1/6[1 1 -2] on (1 1 1), in the glide set in zinc-blende GaP, by free carriers"], "definition": "It's the generalised stacking-fault energy: the excess over the perfect crystal, for each unit of area, as the crystal above a plane slips on that below. Its highest value is the unstable fault energy, and isn't a dislocation's Peierls barrier. On the straight path the atoms and the cell relax only along the normal. No atom relaxes along the vector, and the plane keeps its smallest cell, so a lower route may exist. The carriers have a uniform background of opposite charge in place of dopants, in the neutral crystal's lattice. The smearing weakens their binding, and a deep level can draw only on the carriers of this short cell.", "method": "r²SCAN, with plane waves and PAW, in a leaning periodic cell of 14 atoms with no vacuum, and one slip plane in its 22 Å. The learned potential PET-MAD mapped 99 shifts, up to 0.8 Å to either side of the straight path, in the unstrained neutral crystal. It found no route over 4% lower, and r²SCAN's top fell by under 2% when it was shaken and freed sideways. The plane waves faded out smoothly about a cutoff of 360 eV, with Gaussian smearing of 0.1 eV, and energies are taken to zero width. It was relaxed on 10×10×1 (generalised) k-points, and its energy is on 21×21×2 (generalised). The DFT code's search for lower electronic states ran on each final structure, and included magnetic ones. HSE06, PBEsol and LDA repeated the highest points and the end as single points on r²SCAN's structures, at 300, 300 and 300 eV. The structures were scaled by 0.998 for PBEsol and 0.989 for LDA, which brings the pure host to that functional's own volume. HSE06 took the coarser mesh, and its energies add r²SCAN's change from that to the finer one. There is no spin–orbit coupling, and no vibration or temperature. Neighbours are listed out to 2.88 Å, or to 1.22 times the nearest one's distance if that is more.", "known_errors": "The energy of slip hasn't been checked against measurements. Cells half as long again moved six curves' tops by 0.3% on average. A search on a wider grid, with about four times the points, found no lower unbroken path for any of 20 curves drawn at random. The effect of strain or of carriers hasn't been checked against measurements.", "geometry_r2SCAN": {"vector_in_the_printed_cells_ang": [1.928, 1.113, 0.0], "its_length_ang": 2.226, "gap_between_the_atomic_planes_ang": 0.787}, "straight_path": {"highest_energy_mJ_per_m2": {"r2SCAN": 1427, "HSE06": 1440, "PBEsol": 1404, "LDA": 1471}, "agreement": "The methods agree on the sign. They span 67, or 5% of their mean size.", "its_share_of_the_vector": 0.5, "steepest_slope_r2SCAN_GPa": 21.14, "curve_r2SCAN": {"share_of_the_vector": [0.1, 0.2, 0.3, 0.4, 0.5, 0.6, 0.7, 0.8, 0.9, 1.0], "energy_mJ_per_m2": [231, 684, 1090, 1343, 1427, 1350, 1106, 710, 269, 44.0], "restoring_stress_GPa": [17.99, 20.68, 15.16, 7.52, 0.15, -7.19, -14.73, -20.13, -17.51, 0.0], "expansion_along_the_normal_ang": [0.04, 0.11, 0.18, 0.23, 0.24, 0.23, 0.19, 0.13, 0.07, 0.04], "shortest_distance_across_the_plane_ang": ["P–Ga 2.28", "P–Ga 2.24", "P–Ga 2.22", "P–Ga 2.22", "P–Ga 2.21", "P–Ga 2.22", "P–Ga 2.22", "P–Ga 2.24", "P–Ga 2.28", "P–Ga 2.36"]}, "at_the_highest_point_r2SCAN": {"on_the_coarser_mesh_mJ_per_m2": 1424, "nearest_inequivalent_atoms": [{"element": "P", "height_ang": -3.66, "neighbours_ang": "1 Ga at 2.354, 3 Ga at 2.363", "bader_charge_e": -0.92}, {"element": "Ga", "height_ang": -2.87, "neighbours_ang": "1 P at 2.328, 3 P at 2.363", "bader_charge_e": 0.94}, {"element": "P", "height_ang": -0.54, "neighbours_ang": "2 Ga at 2.214, 1 Ga at 2.328", "bader_charge_e": -0.95}, {"element": "Ga", "height_ang": 0.54, "neighbours_ang": "2 P at 2.214, 1 P at 2.329", "bader_charge_e": 0.89}, {"element": "P", "height_ang": 2.87, "neighbours_ang": "1 Ga at 2.329, 3 Ga at 2.361", "bader_charge_e": -0.92}, {"element": "Ga", "height_ang": 3.66, "neighbours_ang": "4 P at 2.360", "bader_charge_e": 0.92}], "cell_ang": [[3.855, 0.0, 0.0], [1.928, 3.339, 0.0], [-0.964, 1.669, 22.277]], "atoms_ang": ["Ga 1.928 1.113 0.294", "P 1.928 1.113 2.649", "Ga 3.855 2.226 3.444", "P 3.855 2.226 5.798", "Ga 1.928 3.339 6.590", "P 1.928 3.339 8.918", "Ga 2.891 1.669 10.007", "P 2.891 1.669 12.336", "Ga 0.964 2.782 13.125", "P 0.964 2.782 15.482", "Ga 2.891 3.895 16.274", "P 2.891 3.895 18.629", "Ga 2.891 1.669 19.422", "P 2.891 1.669 21.777"]}}, "energy_at_the_straight_path's_end_mJ_per_m2": {"r2SCAN": 44.0, "HSE06": 36.7, "PBEsol": 35.8, "LDA": 38.9}, "perfect_crystal_r2SCAN": {"space_group": "F-43m (216)", "unstrained_cell_to_which_the_indices_refer": {"a_ang": 5.452, "b_ang": 5.452, "c_ang": 5.452, "alpha": 90.0, "beta": 90.0, "gamma": 90.0}, "bulk_modulus_at_fixed_shape_and_sites_GPa": 88, "unstrained_gap_eV": 1.85, "atoms": [{"element": "Ga", "neighbours_ang": "4 P at 2.361", "bader_charge_e": 0.92}, {"element": "P", "neighbours_ang": "4 Ga at 2.361", "bader_charge_e": -0.93}]}, "run_times": ["r²SCAN relaxation of the perfect crystal, in the DFT code (2 atoms): 7 s on 8 vCPUs (AMD EPYC).", "a search of paths of slip on the learned potential PET-MAD (8 atoms): 19 s on 16 vCPUs (AMD EPYC).", "r²SCAN single points of the perfect crystal, in the DFT code (14 atoms): 140 s on 8 vCPUs (Intel Xeon).", "r²SCAN relaxations and single points along a slip, in the DFT code, 2 runs (14 atoms): 111 to 944 s each on 16 vCPUs (AMD EPYC, Intel Xeon 6975P-C).", "HSE06 single points on r²SCAN's structures, in the DFT code (14 atoms): 222 s on 16 vCPUs (Intel Xeon).", "PBEsol search for the perfect crystal's volume, in the DFT code (2 atoms): 5 s on 8 vCPUs (AMD EPYC).", "PBEsol single points on r²SCAN's structures, in the DFT code (14 atoms): 168 s on 16 vCPUs (Intel Xeon).", "LDA search for the perfect crystal's volume, in the DFT code (2 atoms): 5 s on 8 vCPUs (AMD EPYC).", "LDA single points on r²SCAN's structures, in the DFT code (14 atoms): 144 s on 16 vCPUs (Intel Xeon)."]}